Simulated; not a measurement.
{"formula": "Cu11As3", "space_group": "Amm2", "property": "plasma frequency and Fermi velocity", "method": {"name": "r²SCAN", "program": "The DFT code and BoltzTraP2 26.3.1", "known_error": "In our tests on 28 metals, its plasma frequencies missed the measured ones by 13% in the median and were mostly too high, most of all in the magnets Fe and FeSn, at 1.7 and 2.6 times the measured."}, "notes": ["BoltzTraP2 interpolated the bands from 513 irreducible k-points. The sums over the Fermi surface are at 300 K, without spin–orbit coupling. The plasma frequency is Drude's, unscreened. All electrons are taken to have one mean free path λ, which isn't calculated. Correlations that make electrons heavier are left out."], "structure": {"cell": {"a": 4.191, "b": 18.333, "c": 4.586}, "sites": [["Cu", "2a", 0, 0, 0], ["Cu", "4d", 0, 0.0715, 0.4873], ["Cu", "4d", 0, 0.2146, 0.4927], ["Cu", "4e", 0.5, 0.0724, 0.1793], ["Cu", "4e", 0.5, 0.1472, 0.6627], ["Cu", "4e", 0.5, 0.2144, 0.1647], ["As", "2b", 0.5, 0, 0.6578], ["As", "4d", 0, 0.1441, -0.0004]], "relaxed_in": "r²SCAN", "starting_structure": "a guess, made by putting other elements into another crystal's structure, and relaxing or resizing it with learned potentials"}, "values": {"plasma_frequency_eV": 3.76, "rms_fermi_velocity_1e5_m_per_s": 6.0, "resistivity_times_mean_free_path_1e-16_ohm_m2": 22.5, "lowest_plasma_frequency_eV": 2.53, "highest_plasma_frequency_eV": 5.02, "resistivity_times_mean_free_path_along_best_axis_1e-16_ohm_m2": 14.1, "resistivity_times_mean_free_path_along_worst_axis_1e-16_ohm_m2": 38.0}, "ground_state": {"method": "r²SCAN", "program": "dft", "energy_above_hull_meV_per_atom": 50, "magnetic_order": "none"}, "notes_on_the_results": {"notes": ["The plasma frequency is 5.02 eV along a, 3.29 along c and 2.53 along b, with a root mean square of 3.76. On their own k-mesh, these sums have 0.19 states per eV and atom at the Fermi level.", "The resistivity times λ is 14.1 × 10⁻¹⁶ Ω m² along a, 27.8 along c and 38.0 along b, with a harmonic mean of 22.5."]}, "run_times": {"this_property": ["r²SCAN single point with band energies, 5 runs (14 atoms, 270 k-points): from 12 s (bands at 85 k-points) to 65 s (bands at 320 k-points) on 16 vCPUs, summing to 3.1 min.", "BoltzTraP2, band interpolation and Boltzmann transport, 3 runs (14 atoms): from 4 s (7 bands, 85 irreducible k-points) to 6 s (7 bands, 513 irreducible k-points) on 4 vCPUs (Intel Xeon), summing to 14 s.", "Together these used 51 vCPU-minutes."]}}